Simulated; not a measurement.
{"series": "Adsorption of fluorinating gases on Ge(100)-(2×1), with one OH and one H on each dimer, and every OH on the same side of the row", "what_changes": "the gas", "about": "These values are gathered from the members' own records, and the series may have further members that aren't given here. A pair of members is compared in the methods that have both. The methods disagree on it if two put it in opposite orders, each by more than any stated margin, and it's otherwise too close to tell if one is within that margin. Signs are counted likewise. A percentage is null where the mean size is within the margin. Agreement between methods doesn't show that they're right.", "quantities": [{"quantity": "adsorption energy, in eV", "methods_and_checks": ["Plane-wave PAW DFT, with one adsorbate in a periodic slab's cell. A learned potential proposed the poses, r²SCAN+rVV10 relaxed the best, and the other functionals took its lowest structure, which they relaxed again on metals and left as it was elsewhere, so another form may be lower in them. Each value is for the lowest structure found in which the adsorbate stays whole, counted from the clean slab and the free adsorbate, and is negative for binding. A member that reacted in every start, or in effect in its lowest structure, is missing. Reactions weren't searched for and no barrier was calculated, so a member with no remark on a lower product may be only metastable too. Members can also differ in their cell, as each one's coverage shows, and unlike surfaces in their slab's thickness and in how fully they're ended."], "members": [{"member": "HF", "note": "0.8 per nm²; hydrogen-bonded; its class is unchecked against measurements", "r²SCAN+rVV10": -0.81, "rev-vdW-DF2": -0.76, "RPBE-D3": -0.66, "HSE06-D3": -0.75, "ωB97M-V": -0.74}, {"member": "NF3", "note": "0.8 per nm²; no bond to the surface; the search also met a lower product of a reaction, at -2.43 eV in r²SCAN+rVV10; its class is unchecked against measurements", "r²SCAN+rVV10": -0.26, "rev-vdW-DF2": -0.18, "RPBE-D3": -0.11, "HSE06-D3": -0.14, "ωB97M-V": -0.23}, {"member": "ClF3", "note": "0.8 per nm²; Cl partly bonded to the surface's O at 2.17 Å, hydrogen-bonded; the search also met a lower product of a reaction, at -5.19 eV in r²SCAN+rVV10; its class is unchecked against measurements", "r²SCAN+rVV10": -0.92, "rev-vdW-DF2": -0.96, "RPBE-D3": -0.79, "HSE06-D3": -0.61, "ωB97M-V": -0.55}, {"member": "XeF2", "note": "0.8 per nm²; hydrogen-bonded; the search also met a lower product of a reaction, at -5.56 eV in r²SCAN+rVV10; its class is unchecked against measurements", "r²SCAN+rVV10": -0.47, "rev-vdW-DF2": -0.42, "RPBE-D3": -0.37, "HSE06-D3": -0.46, "ωB97M-V": -0.48}], "agreement": {"margin": 0.05, "all methods": {"on_each_member's_sign": {"agree": 4, "disagree": 0}, "on_each_pair's_order": {"agree": 5, "disagree": 1}}, "rev-vdW-DF2 against r²SCAN+rVV10": {"on_each_member's_sign": {"agree": 4, "disagree": 0}, "on_each_pair's_order": {"agree": 6, "disagree": 0}, "mean_difference": 0.035, "mean_absolute_difference_as_percent_of_the_mean_size": 8.9, "mean_absolute_difference_in_changes_between_members_as_percent_of_their_mean_size": 15.5}, "RPBE-D3 against r²SCAN+rVV10": {"on_each_member's_sign": {"agree": 4, "disagree": 0}, "on_each_pair's_order": {"agree": 6, "disagree": 0}, "mean_difference": 0.133, "mean_absolute_difference_as_percent_of_the_mean_size": 21.5, "mean_absolute_difference_in_changes_between_members_as_percent_of_their_mean_size": 7.3}, "HSE06-D3 against r²SCAN+rVV10": {"on_each_member's_sign": {"agree": 4, "disagree": 0}, "on_each_pair's_order": {"agree": 5, "disagree": 1}, "mean_difference": 0.125, "mean_absolute_difference_as_percent_of_the_mean_size": 20.3, "mean_absolute_difference_in_changes_between_members_as_percent_of_their_mean_size": 41.4}, "ωB97M-V against r²SCAN+rVV10": {"on_each_member's_sign": {"agree": 4, "disagree": 0}, "on_each_pair's_order": {"agree": 5, "disagree": 1}, "mean_difference": 0.115, "mean_absolute_difference_as_percent_of_the_mean_size": 19.5, "mean_absolute_difference_in_changes_between_members_as_percent_of_their_mean_size": 50.9}}}]}